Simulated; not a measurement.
{"formula": "La5Al2Se2", "space_group": "Cmce", "property": "plasma frequency and Fermi velocity", "method": {"name": "r²SCAN+rVV10", "program": "The DFT code and BoltzTraP2 26.3.1", "known_error": "In our tests on 28 metals, its plasma frequencies missed the measured ones by 13% in the median and were mostly too high, most of all in the magnets Fe and FeSn, at 1.7 and 2.6 times the measured."}, "notes": ["BoltzTraP2 interpolated the bands from 1278 irreducible k-points. The sums over the Fermi surface are at 300 K, without spin–orbit coupling. The plasma frequency is Drude's, unscreened. All electrons are taken to have one mean free path λ, which isn't calculated. Correlations that make electrons heavier are left out.", "These are the figures of the magnetic order that is given, and can change much with that order."], "caution": "The crystal's structure or ground state is in some doubt; see the notes after the results.", "values": {"plasma_frequency_eV": 1.91, "rms_fermi_velocity_1e5_m_per_s": 2.1, "resistivity_times_mean_free_path_1e-16_ohm_m2": 30.5, "lowest_plasma_frequency_eV": 1.84, "highest_plasma_frequency_eV": 1.95, "resistivity_times_mean_free_path_along_best_axis_1e-16_ohm_m2": 30.1, "resistivity_times_mean_free_path_along_worst_axis_1e-16_ohm_m2": 31.3, "spin_polarisation_of_current_percent": 0}, "structure": {"cell": {"a": 15.641, "b": 8.113, "c": 8.21}, "sites": [["La", "4a", 0, 0, 0], ["La", "16g", 0.1438, 0.1728, 0.3347], ["Al", "8f", 0, 0.1158, 0.6147], ["Se", "8d", 0.1964, 0, 0]], "relaxed_in": "r²SCAN+rVV10", "starting_structure": "a guess, made by putting other elements into a known structure and scaling its cell"}, "ground_state": {"method": "r²SCAN+rVV10", "program": "dft", "energy_above_hull_meV_per_atom": 83, "magnetic_order": "ferromagnetic", "kind_of_order_is_decided_in_this_method": false}, "notes_on_the_results": {"notes": ["The plasma frequency is 1.95 eV along b, 1.95 along c and 1.84 along a, with a root mean square of 1.91.", "The resistivity times λ is 30.1 × 10⁻¹⁶ Ω m² along c, 30.1 along b and 31.3 along a, with a harmonic mean of 30.5.", "The mean plasma frequency is 1.35 eV for the majority spin and 1.36 eV for the minority spin, which add in squares. In these sums the two spins have 0.42 and 0.51 states per eV and atom, with root-mean-square velocities of 2.20 and 2.00 × 10⁵ m/s. With one relaxation time, the current's spin polarisation is 0%.", "The remaining notes are on the crystal's structure and ground state.", "DFT often gives a metal weak moments that the real one lacks, so this one's may not be real."]}, "run_times": {"this_property": ["r²SCAN+rVV10 single point with band energies, 11 runs (18 atoms, 200 k-points, spin-polarised): from 57 s (bands at 36 k-points) to 2.7 min (bands at 426 k-points) on 16 vCPUs (AMD EPYC), summing to 22 min.", "BoltzTraP2, band interpolation and Boltzmann transport, 5 runs (18 atoms): from 4 s (22 bands, 36 irreducible k-points) to 13 s (23 bands, 1,278 irreducible k-points) on 4 vCPUs (Intel Xeon), summing to 33 s.", "Together these used 5.9 vCPU-hours."]}}